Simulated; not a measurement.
{"series": "Competing phases: perovskite SrTiO₃ with 1 M for Ti in 8 formula units, stress-free", "what_changes": "M", "about": "These values are gathered from the members' own records, and the series may have further members that aren't given here. A pair of members is compared in the methods that have both. The methods disagree on it if two put it in opposite orders, each by more than any stated margin, and it's otherwise too close to tell if one is within that margin. Signs are counted likewise. A percentage is null where the mean size is within the margin. Agreement between methods doesn't show that they're right.", "quantities": [{"quantity": "its energy over the compounds into which it could split, in meV per formula unit", "methods_and_checks": ["DFT in VASP at 0 K, in small ordered cells, from structures that the learned potential PET-MAD proposed. Each functional has its own relaxations, but for HSE06, which is on the r²SCAN+rVV10 structures. For such cells it has no check against measurements. A doped cell is one arrangement in one shape of cell, either of which can decide the sign of a change."], "members": [{"member": "Hf", "r²SCAN+rVV10": 37.5, "PBEsol": 35.0, "LDA": 41.5, "HSE06": 36.7}, {"member": "Sn", "r²SCAN+rVV10": 20.2, "PBEsol": 20.5, "LDA": 22.3, "HSE06": 22.3}, {"member": "Zr", "r²SCAN+rVV10": 44.7, "PBEsol": 38.6, "LDA": 46.7, "HSE06": 41.7}], "agreement": {"margin": 1.5, "all methods": {"on_each_member's_sign": {"agree": 3, "disagree": 0}, "on_each_pair's_order": {"agree": 3, "disagree": 0}}, "PBEsol against r²SCAN+rVV10": {"on_each_member's_sign": {"agree": 3, "disagree": 0}, "on_each_pair's_order": {"agree": 3, "disagree": 0}, "mean_difference": -2.77, "mean_absolute_difference_as_percent_of_the_mean_size": 8.7, "mean_absolute_difference_in_changes_between_members_as_percent_of_their_mean_size": 26.1}, "LDA against r²SCAN+rVV10": {"on_each_member's_sign": {"agree": 3, "disagree": 0}, "on_each_pair's_order": {"agree": 3, "disagree": 0}, "mean_difference": 2.7, "mean_absolute_difference_as_percent_of_the_mean_size": 7.9, "mean_absolute_difference_in_changes_between_members_as_percent_of_their_mean_size": 8.2}, "HSE06 against r²SCAN+rVV10": {"on_each_member's_sign": {"agree": 3, "disagree": 0}, "on_each_pair's_order": {"agree": 3, "disagree": 0}, "mean_difference": -0.567, "mean_absolute_difference_as_percent_of_the_mean_size": 5.8, "mean_absolute_difference_in_changes_between_members_as_percent_of_their_mean_size": 20.8}}}]}